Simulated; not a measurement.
{"formula": "TlIrF6", "space_group": "R-3", "property": "orbital make-up of the electronic states", "method": {"name": "r²SCAN, with Löwdin's projections of the states", "program": "our DFT code", "known_error": "In our tests on 61 crystals, our DFT code and VASP agreed within 0.05 eV on a centre and 1 point on a share nine times in ten, but another choice of orbitals often changes a share by 10 to 60% of itself, and typically moves a centre by 0.1 eV, or by 0.3 for an early metal's d and 0.7 for a metal's p."}, "notes": ["Our DFT code projects the states on free atoms' orbitals, made orthogonal by Löwdin's method, and our own script averages over energy, so counts and shares are approximate.", "A shell's centre is the mean energy of the middle 80% of its filled states, over all its element's atoms, and its marks are the means around their 10% and 90% points. Its count includes its share of the bonds, so a formally empty shell has one too.", "What a shell has below the lowest energy that is counted, as in the 2s bands of N, O and F, is left out, so its count can be short.", "Energies are from the valence-band top, and states are counted down to −12 eV, or −17 for Tl 6s. A shell may have gaps between its marks, so its centre is a mean and needn't be a level. Weight in a distant band can pull a mark far out, and the centre too.", "The shares of the highest filled and the lowest empty state are means over any states that are degenerate with them. Those within 0.3 eV can differ, since a flatter band nearby can outweigh that state.", "The rest of the states lies in shells that aren't named, such as most elements' outer s, or in no orbital, as between the atoms. Most metals' empty p shells aren't projected on, so their neighbours' counts and shares take in part of that weight.", "These states are calculated without spin–orbit coupling, which would split Ir 5d and Tl 6p.", "The remaining notes are on the crystal's structure and ground state.", "The magnetic orders were compared without spin–orbit coupling, which is strong on Ir, and can change which is lowest.", "r²SCAN can choose the wrong magnetic order, or give one to a crystal that really has none."], "caution": "The crystal's structure or ground state is in some doubt; see the notes after the results.", "values": {"filled_shells": {"Tl 6s": {"electrons_per_atom": 1.9, "centre_eV": -2.32, "lower_mark_eV": -5.2, "upper_mark_eV": -1.3}, "Tl 6p": {"electrons_per_atom": 0.3, "centre_eV": -4.5, "lower_mark_eV": -7.2, "upper_mark_eV": -1.5}, "Ir 5d": {"electrons_per_atom": 6.1, "centre_eV": -4.79, "lower_mark_eV": -7.6, "upper_mark_eV": -0.3}, "F 2p": {"electrons_per_atom": 5.5, "centre_eV": -4.37, "lower_mark_eV": -6.9, "upper_mark_eV": -2.5}}, "shares_within_0.3_eV_of_the_valence_band_top_percent": {"Ir 5d": 57, "F 2p": 40, "Tl 6s": 1, "Tl 6p": 1, "the rest": 1}, "shares_within_0.3_eV_of_the_conduction_band_bottom_percent": {"Ir 5d": 62, "F 2p": 35, "Tl 6p": 1, "Tl 6s": 1, "the rest": 1}, "shares_of_the_highest_filled_state_percent": {"Ir 5d": 53, "F 2p": 41, "Tl 6s": 4, "the rest": 1}, "shares_of_the_lowest_empty_state_percent": {"Ir 5d": 64, "F 2p": 32, "Tl 6p": 3, "the rest": 1}, "other_spins_edge_below_the_valence_band_top_eV": 0.32, "other_spins_edge_above_the_conduction_band_bottom_eV": 2.77, "top_and_bottom_have_opposite_spins": false}, "structure": {"cell": {"a": 7.556, "c": 7.565}, "sites": [["Tl", "3a", 0, 0, 0], ["Ir", "3b", 0, 0, 0.5], ["F", "18f", 0.0557, 0.2228, 0.6497]], "relaxed_in": "r²SCAN", "starting_structure": "a guess, made by putting other elements into another crystal's structure, and relaxing or resizing it with learned potentials"}, "ground_state": {"method": "r²SCAN", "program": "our DFT code", "energy_above_hull_meV_per_atom": 0, "magnetic_order": "ferromagnetic", "kind_of_order_is_decided_in_this_method": false}, "notes_on_the_results": {"notes": ["The remaining notes are on the crystal's structure and ground state.", "Learned potentials relaxed some other structures of this formula and put them higher, and DFT didn't calculate them, so one may still be lower.", "The magnetic order is undecided, since the lowest states are too close to rank with confidence.", "A distortion to a lower symmetry strains the crystal by up to 2.0% and shifts atoms by up to 0.05 Å, which is averaged out in the structure that is given.", "Without a U, the gap in r²SCAN of a compound with moments on an open d shell can be several times too narrow."]}, "run_times": {"this_property": ["Our DFT code, r²SCAN single point with density of states (16 atoms, 120 k-points, 792-point k-mesh for the density of states, spin-polarised): 2.9 min on 16 vCPUs (Intel Xeon)."]}}